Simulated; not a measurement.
{"formula": "K2Ir3O9", "space_group": "I23", "property": "orbital make-up of the electronic states", "method": {"name": "r²SCAN, with Löwdin's projections of the states", "program": "our DFT code", "known_error": "In our tests on 61 crystals, our DFT code and VASP agreed within 0.05 eV on a centre and 1 point on a share nine times in ten, but another choice of orbitals often changes a share by 10 to 60% of itself, and typically moves a centre by 0.1 eV, or by 0.3 for an early metal's d and 0.7 for a metal's p."}, "notes": ["Our DFT code projects the states on free atoms' orbitals, made orthogonal by Löwdin's method, and our own script averages over energy, so counts and shares are approximate.", "A shell's centre is the mean energy of the middle 80% of its filled states, over all its element's atoms, and its marks are the means around their 10% and 90% points. Its count includes its share of the bonds, so a formally empty shell has one too.", "What a shell has below the lowest energy that is counted, as in the 2s bands of N, O and F, is left out, so its count can be short.", "Energies are from the Fermi level, and states are counted down to −12 eV, or −17 for K 3p. A shell may have gaps between its marks, so its centre is a mean and needn't be a level. Weight in a distant band can pull a mark far out, and the centre too.", "Densities of states are of both spins, and are converged to about 5%, except beside narrow peaks and in dips. Those at the Fermi level are averaged over about 0.1 eV, so beside a steep edge they take in its tail.", "The empty d shell of K isn't projected on, though those of Ca, Sr and Ba are. So the other atoms' figures take in part of that weight, and can read up to about a fifth higher than they would beside one of those three.", "The rest of the states lies in shells that aren't named, such as most elements' outer s, or in no orbital, as between the atoms. Most metals' empty p shells aren't projected on, so their neighbours' counts and shares take in part of that weight.", "These states are calculated without spin–orbit coupling, which would split Ir 5d.", "The remaining notes are on the crystal's structure and ground state.", "Without a U, r²SCAN can turn an insulating oxide or halide with moments into a metal.", "The magnetic orders were compared without spin–orbit coupling, which is strong on Ir, and can change which is lowest.", "r²SCAN can give a metal moments that are too large, or that the real one lacks, and can choose the wrong order."], "structure": {"cell": {"a": 9.391}, "sites": [["K", "8c", 0.1716, 0.1716, 0.1716], ["Ir", "12e", 0.3403, 0.5, 0], ["O", "12d", 0.3642, 0, 0], ["O", "24f", 0.0072, 0.3483, 0.7032]], "relaxed_in": "r²SCAN", "starting_structure": "a guess, made by putting other elements into another crystal's structure, and relaxing or resizing it with learned potentials"}, "values": {"filled_shells": {"K 3p": {"electrons_per_atom": 6.0, "centre_eV": -12.54, "lower_mark_eV": -12.6, "upper_mark_eV": -12.5}, "Ir 5d": {"electrons_per_atom": 6.3, "centre_eV": -4.55, "lower_mark_eV": -7.8, "upper_mark_eV": -0.5}, "O 2p": {"electrons_per_atom": 4.8, "centre_eV": -3.92, "lower_mark_eV": -7.3, "upper_mark_eV": -1.1}}, "states_at_the_fermi_level_per_eV_per_atom": 0.23, "mean_states_per_eV_per_atom_in_ranges_from_the_fermi_level": {"−1.5 to 0 eV": 0.52, "−0.3 to 0 eV": 0.47, "0 to 0.3 eV": 0.22, "0 to 1.5 eV": 0.33}, "shares_at_the_fermi_level_percent": {"Ir 5d": 50, "O 2p": 47, "the rest": 3}, "states_at_the_fermi_level_per_eV_per_atom_of_its_element": {"Ir 5d": 0.54, "O 2p": 0.17}}, "ground_state": {"method": "r²SCAN", "program": "our DFT code", "energy_above_hull_meV_per_atom": 0, "magnetic_order": "antiferromagnetic"}, "notes_on_the_results": {"notes": ["Within 1.5 eV of the Fermi level the density of states, per eV and atom and averaged over about 0.1 eV, is highest (0.97) at −0.65 eV. It stays above half of that from −0.83 to −0.18 eV. Within 1.5 eV of the Fermi level it is lowest (0.000) at the upper end of that range.", "The remaining notes are on the crystal's structure and ground state.", "Spin–orbit coupling takes the ground state's density of states at the Fermi level from 0.23 to 0.33 per eV per atom.", "Spin–orbit coupling takes the ground state's largest spin moment from 0.35 to 0.20 μB."]}, "run_times": {"this_property": ["Our DFT code, r²SCAN single point with density of states (56 atoms, 4×4×4 k-mesh, 7×7×7 k-mesh for the density of states, spin-polarised): 8.9 min on 16 vCPUs (Intel Xeon)."]}}